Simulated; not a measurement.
{"formula": "Zr6MnSi2", "space_group": "P-62m", "property": "magnetocrystalline anisotropy and orbital moments", "method": {"name": "r²SCAN with spin–orbit coupling, in the projected form, by second variation, summed by tetrahedra", "program": "dft", "known_error": "On 20 ferromagnetic metals in our tests, given their measured structures and orders, it had the measured easy direction for 16 and the anisotropy constant within a factor of two for 10, but another order can reverse its sign. r²SCAN has no unique form for spins that can tilt. On 60 random magnets with small cells, in the DFT code but with smearing, older PAW data and coarser k-meshes, the spin–orbit part in its multicollinear form, which we trust less, differed from the projected form's by a median of 21%, and had the other sign for 6. In the projected form, second variation came within 10% of self-consistent runs for 56 of the 58 of those that had both."}, "notes": ["The anisotropy is for 0 K, and includes the dipolar energy. We haven't tested the orbital moments against measurements.", "An element's sites are numbered as they come in the structure.", "The remaining notes are on the crystal's structure and ground state.", "r²SCAN can give a metal moments that are too large, or that the real one lacks, and can choose the wrong order."], "caution": "Some of these results are doubtful; see the notes after them.", "values": {"anisotropy_constant_MJ_per_m3": -0.015, "anisotropy_energy_meV_per_magnetic_atom": -0.017, "easy_plane_at_right_angles_to": "c", "direction_is_clear_of_the_k_point_error": false, "spin_magnetisation_T": 0.14, "orbital_moments_μB": {"spins along c": {"Zr2": -0.005, "Mn": -0.005}, "spins along a": {"Zr2": -0.003, "Mn": -0.007}}}, "structure": {"cell": {"a": 7.435, "c": 3.718}, "sites": [["Zr", "3f", 0.4123, 0, 0], ["Zr", "3g", 0.7475, 0, 0.5], ["Mn", "1a", 0, 0, 0], ["Si", "2d", "1/3", "2/3", 0.5]], "relaxed_in": "r²SCAN", "starting_structure": "a guess, made by putting other elements into a known structure and scaling its cell"}, "ground_state": {"method": "r²SCAN", "program": "dft", "energy_above_hull_meV_per_atom": 102, "magnetic_order": "ferromagnetic"}, "notes_on_the_results": {"notes": ["Spin–orbit coupling is added to the collinear state by second variation. In r²SCAN the spin moments within atomic spheres are Zr2 −0.08, Mn 2.73 μB.", "The spins come out lying in the plane at right angles to c. Along c they cost 0.0169 meV per magnetic atom more, so K = −0.0152 MJ/m³, to within about 0.0129 from the k-points and how they are summed. K is too near its error, so which direction is easier isn't settled.", "In meV per magnetic atom, the energy along a less that along c is made of −0.0295 from spin–orbit coupling in second variation with smearing, +0.0040 from removing the smearing and +0.0086 from the dipolar fields between the atoms (without a sample's shape). Half the change in each element's spin–orbit energy is Zr −0.0306, Mn +0.0017, Si −0.0027. That splits what two elements cause together equally between them, and would add up to the first part if second order were exact.", "Orbital moments are means over a site's atoms, projected on orthogonalised (Löwdin) atomic orbitals, in second variation, and positive where parallel to the atom's spin.", "The anisotropy field 2|K|/M would be 0.267 T, but no field, magnetic hardness or energy product is given as a value, since K's sign isn't settled.", "The dipolar part is summed over the spin density of the run without spin–orbit coupling. It leaves out each atom's field on itself, taking an atom to be all the points that lie nearest to it. With touching spheres as the atoms, it would be +0.0042 meV per magnetic atom, in place of +0.0086.", "In its projected form, r²SCAN sees the spin density only along the direction that is being tested, so a tilt of the spins away from that direction has no exchange field.", "The finest k-mesh has 2,000 points. The directions' energies are summed on it by tetrahedra, which have no smearing but converge more slowly with the k-mesh. The density, the spin and orbital moments and the elements' shares have a Gaussian smearing of 0.1 eV. The PAW data and the cutoff, of 528 eV, are the defaults of the DFT code."]}, "run_times": {"this_property": ["r²SCAN single point (9 atoms, 250 k-points, spin-polarised): 34 s on 4 vCPUs (Intel Xeon).", "NumPy and SciPy, dipolar sum over the spin density: 6 s on 4 vCPUs (Intel Xeon).", "r²SCAN single point with force-theorem magnetic anisotropy, continued from the converged state (9 atoms, 250 k-points, 2,000-point k-mesh for the non-self-consistent bands, spin-polarised): 3.8 min on 4 vCPUs (Intel Xeon).", "Together these used 18 vCPU-minutes."]}}